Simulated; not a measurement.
{"formula": "Sr3Pt7Si2", "space_group": "R-3m", "property": "plasma frequency and Fermi velocity", "method": {"name": "r²SCAN", "program": "The DFT code and BoltzTraP2 26.3.1", "known_error": "In our tests on 28 metals, its plasma frequencies missed the measured ones by 13% in the median and were mostly too high, most of all in the magnets Fe and FeSn, at 1.7 and 2.6 times the measured."}, "notes": ["BoltzTraP2 interpolated the bands from 786 irreducible k-points. The sums over the Fermi surface are at 300 K, without spin–orbit coupling. The plasma frequency is Drude's, unscreened. All electrons are taken to have one mean free path λ, which isn't calculated. Correlations that make electrons heavier are left out."], "structure": {"cell": {"a": 5.667, "c": 24.589}, "sites": [["Sr", "3a", 0, 0, 0], ["Sr", "6c", 0, 0, 0.1426], ["Pt", "3b", 0, 0, 0.5], ["Pt", "18h", 0.1647, 0.8353, 0.4055], ["Si", "6c", 0, 0, 0.3313]], "relaxed_in": "r²SCAN", "starting_structure": "a guess, made by putting other elements into another crystal's structure, and relaxing or resizing it with learned potentials"}, "values": {"plasma_frequency_eV": 4.47, "rms_fermi_velocity_1e5_m_per_s": 6.84, "resistivity_times_mean_free_path_1e-16_ohm_m2": 17.7, "lowest_plasma_frequency_eV": 3.37, "highest_plasma_frequency_eV": 6.11, "resistivity_times_mean_free_path_along_best_axis_1e-16_ohm_m2": 10.1, "resistivity_times_mean_free_path_along_worst_axis_1e-16_ohm_m2": 28.4}, "ground_state": {"method": "r²SCAN", "program": "dft", "energy_above_hull_meV_per_atom": 0, "magnetic_order": "none"}, "notes_on_the_results": {"notes": ["The plasma frequency is 3.37 eV in the ab plane and 6.11 along c, with a root mean square of 4.47. On their own k-mesh, these sums have 0.31 states per eV and atom at the Fermi level.", "The resistivity times λ is 28.4 × 10⁻¹⁶ Ω m² in the ab plane and 10.1 along c, with a harmonic mean of 17.7."]}, "run_times": {"this_property": ["r²SCAN single point with band energies (12 atoms, 196 k-points, bands at 40 k-points): 19 s on 4 vCPUs (AMD EPYC).", "r²SCAN single point with band energies, 4 runs (12 atoms, 196 k-points): from 25 s (bands at 132 k-points) to 35 s (bands at 320 k-points) on 16 vCPUs (AMD EPYC), summing to 1.9 min.", "BoltzTraP2, band interpolation and Boltzmann transport, 3 runs (12 atoms, 7 bands): from 4 s (40 irreducible k-points) to 8 s (786 irreducible k-points) on 4 vCPUs (Intel Xeon), summing to 19 s.", "Together these used 34 vCPU-minutes."]}}